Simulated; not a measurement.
{"property": "ideal shear strength", "host": "InP", "host_structure": "zinc-blende", "load": "shear on (1 1 1) along [1 1 -2]", "guest": "Te on 1 of 8 P sites", "cell": "In8P7Te", "series": ["The ideal strength of zinc-blende InP in shear on (1 1 1) along [1 1 -2], with a guest on 1 of 8 P sites", "The ideal strength of zinc-blende InP in shear on (1 1 1) along [1 1 -2], by its share of Te on P sites"], "definition": "The crystal's (1 1 1) planes, whose normal is z, are sheared evenly towards [1 1 -2], which is x, with its atoms and the other five stresses relaxed. The guests form an ordered, neutral superlattice, whether or not so much would dissolve. Its planes of guests can set the peak, so a random solution's strength may be quite different. The ideal strength is the first peak of the true stress against the engineering strain, along a path that keeps the cell's periodicity and the symmetry that the load leaves. It is an upper bound for a crystal with no defects, and real ones usually fail far below it.", "method": "r²SCAN, PBEsol and RPBE each relaxed the crystal and followed its own path, in VASP 6.6.1 (a patched build), in a cell of 16 atoms with 216 k-points and Gaussian smearing of 0.1 eV. All values are from plane waves to 600 eV and the PAW datasets In_d_GW, P_h and Te (but Te_GW in HSE06). Stresses were corrected for the basis's Pulay stress. An optimiser of ours relaxed whatever the load's symmetry leaves free, until what was left should change the stress by about 1% or 0.02 GPa, though a point, even the peak, can be some 6% high where the crystal is about to give way. The highest point was then nudged, within that symmetry, and relaxed again more tightly. A fall of under 2% or 0.1 GPa isn't counted as a peak. The peak is the highest calculated point, so its strain can be off by half a step, and its stress can be about 2% low. HSE06 is a single point at r²SCAN's peak, on 8 k-points. Its stress is the slope of its energy along that path, with r²SCAN's change to the finer mesh added, so it only estimates its own peak. The runs had no spin, and at the highest stress a start from parallel moments found no lower state. With no load, the cell was also relaxed from a shake, which found nothing over 0.015 eV lower. It was then relaxed with each unlike bond of the guest pulled open by 1 Å, and with two open, which found nothing over 0.01 eV lower. The pure host's path, on its own usual k-mesh, was tested near its highest stress, and further back if it was unstable there. The test took the phonons by finite displacements (Phonopy), at the 16 wavevectors of a supercell of 32 atoms with 48 k-points, and long waves in every direction from the elastic constants under that stress. It misses instabilities at other wavevectors, and any that has healed by that strain. Wavevectors are in the conventional cell's reciprocal vectors. Gaps are those on the k-mesh. There is no spin–orbit coupling, zero-point motion or temperature.", "known_errors": "Values of this sort haven't been checked against measurements. In a sample of cases, a finer k-mesh with less smearing moved most peaks by under 1%, but several metals' by up to 7%. Where a curve pauses, the mesh can also decide whether that pause counts as the first peak, and so change the value severalfold. Single points in a second code, our DFT code, on the same structures gave most peak stresses within 2%, and all over 1 GPa within 6%. Where PBEsol's peak was estimated in the same way as HSE06's, as a test, it missed that functional's own by 1% at the median, but by over 10% in a few cases. With free carriers the first slope is less certain than the peak. On the finer mesh with less smearing it rose by 6% with B in Si, though it didn't move with Si in AlN.", "doubts": ["Some of these results are doubtful; see the notes after them."], "peak_stress_GPa": {"r2SCAN": 3.36, "PBEsol": 2.55, "RPBE": 3.19, "HSE06": 3.72}, "agreement": "The methods span 1.17 GPa, or 37% of their mean size.", "strain_at_the_peak_percent": {"r2SCAN": 47.3, "PBEsol": 42.0, "RPBE": 47.2}, "how_the_path_ends": {"r2SCAN, PBEsol and RPBE": "The stress passes through a smooth peak."}, "earlier_instability": "Whether a distortion that the path forbids sets in earlier wasn't tested. In r²SCAN, in the pure host, no tested phonon or long wave is clearly unstable at a strain of 31.5%, where the stress is 96% of its highest.", "pure_host_peak_stress_on_the_same_k_points_GPa": {"r2SCAN": 4.76, "PBEsol": 3.98, "RPBE": 4.41}, "change_from_the_pure_host_percent": {"r2SCAN": -29.3, "PBEsol": -35.7, "RPBE": -27.7}, "agreement_on_the_change": "The methods agree on the sign. They span 8 percentage points, or 26% of their mean size.", "unstrained_crystal": {"space_group": "F-43m (216)", "conventional_cell_to_which_the_indices_refer_as_a_mean_over_the_supercell": {"r2SCAN": {"a_ang": 6.02}, "PBEsol": {"a_ang": 5.987}, "RPBE": {"a_ang": 6.151}}, "volume_that_the_guest_adds_good_to_about_1_r2SCAN_ang3": 24.2, "structure_r2SCAN": {"cell_ang": [[-2.457, 4.257, 6.951], [-2.457, -4.257, 6.951], [4.915, 0.0, 6.951]], "atoms_ang": ["In 0.000 0.000 -0.269", "In 2.711 0.000 3.565", "P 2.429 0.000 6.102", "In -1.355 -2.348 3.565", "P -1.214 -2.103 6.102", "In 1.238 -2.145 6.944", "P 1.214 -2.103 9.537", "In -1.355 2.348 3.565", "P -1.214 2.103 6.102", "In 1.238 2.145 6.944", "P 1.214 2.103 9.537", "In -2.476 0.000 6.944", "P -2.429 0.000 9.537", "In 0.000 0.000 10.446", "P 0.000 0.000 13.033", "Te 0.000 0.000 2.607"]}}, "path_r2SCAN": {"columns": ["strain_percent", "stress_GPa", "energy_meV_per_atom", "volume_change_percent", "strain_along_z_percent", "the_In–P_bond_that_stretches_most_ang", "gap_eV"], "rows": ["0.0 | 0.0 | 0.0 | 0.0 | 0.0 | 2.593 | 0.0", "1.4 | 0.23 | 0.3 | 0.0 | 0.1 | 2.596 | 0.0", "3.5 | 0.52 | 1.6 | 0.0 | 0.3 | 2.6 | 0.0", "7.0 | 0.9 | 6.0 | -0.3 | 0.6 | 2.604 | 0.0", "10.5 | 1.17 | 12.2 | -0.7 | 0.9 | 2.608 | 0.0", "14.0 | 1.43 | 19.9 | -1.3 | 1.0 | 2.613 | 0.0", "17.5 | 1.75 | 29.5 | -1.9 | 0.8 | 2.62 | 0.0", "21.0 | 2.04 | 41.0 | -2.6 | 0.6 | 2.627 | 0.0", "24.5 | 2.29 | 54.1 | -3.3 | 0.2 | 2.636 | 0.0", "28.0 | 2.5 | 68.7 | -4.2 | -0.2 | 2.646 | 0.0", "31.5 | 2.69 | 84.5 | -5.1 | -0.6 | 2.66 | 0.0", "35.0 | 2.87 | 101.4 | -6.0 | -1.1 | 2.674 | 0.0", "38.5 | 3.05 | 119.4 | -7.0 | -1.6 | 2.69 | 0.0", "42.0 | 3.24 | 138.3 | -8.0 | -2.2 | 2.709 | 0.0", "45.5 | 3.35 | 157.8 | -9.0 | -2.7 | 2.731 | 0.0", "47.3 | 3.36 | 168.1 | -9.7 | -3.0 | 2.748 | 0.0", "49.0 | 3.36 | 177.4 | -10.3 | -3.2 | 2.761 | 0.0", "50.7 | 3.3 | 186.8 | -10.9 | -3.5 | 2.778 | 0.0", "52.5 | 2.47 | 194.5 | -12.1 | -2.8 | 2.934 | 0.0"]}, "path_PBEsol_strain_percent_and_stress_GPa": "0.0 0.0; 1.4 0.21; 3.5 0.51; 7.0 0.88; 10.5 1.12; 14.0 1.31; 17.5 1.54; 21.0 1.77; 24.5 1.93; 28.0 2.07; 31.5 2.2; 35.0 2.35; 38.5 2.49; 42.0 2.55; 43.8 2.54", "path_RPBE_strain_percent_and_stress_GPa": "0.0 0.0; 1.4 0.22; 3.5 0.54; 7.0 1.03; 10.5 1.44; 14.0 1.76; 17.5 1.99; 21.0 2.17; 24.5 2.36; 28.0 2.53; 31.5 2.66; 35.0 2.8; 38.5 2.95; 42.0 3.09; 45.5 3.18; 47.2 3.19; 48.1 3.18", "at_the_highest_stress_r2SCAN": {"space_group": "Cm (8)", "stresses_xx_yy_zz_yz_xz_xy_GPa_tension_positive": [0.0, 0.01, -0.01, 0.0, 3.36, 0.0], "bonds_in_the_cell_with_their_lengths_unstrained_and_here_ang": ["2 In–P: 2.59 to 2.75", "2 In–P: 2.59 to 2.73", "1 In–P: 2.59 to 2.72", "1 In–P: 2.59 to 2.71", "1 In–Te: 2.88 to 2.98", "2 In–P: 2.55 to 2.63", "1 In–Te: 2.88 to 2.96", "5 more sets", "6 In–P: 2.59 to 2.58", "2 In–Te: 2.88 to 2.86", "2 In–P: 2.59 to 2.55"], "structure": {"cell_ang": [[1.046, 4.34, 6.743], [1.046, -4.34, 6.743], [7.779, 0.0, 6.743]], "atoms_ang": ["In -0.275 0.000 -0.175", "In 4.054 0.000 3.668", "P 5.011 0.000 6.041", "In 0.402 -2.343 3.503", "P 1.821 -2.181 5.711", "In 4.270 -2.293 6.951", "P 5.776 -2.188 9.224", "In 0.402 2.343 3.503", "P 1.821 2.181 5.711", "In 4.270 2.293 6.951", "P 5.776 2.188 9.224", "In 0.953 0.000 6.784", "P 2.464 0.000 9.036", "In 4.891 0.000 10.256", "P 6.283 0.000 12.525", "Te 1.436 0.000 2.236"]}}, "gaps_there_on_HSE06's_mesh_eV": {"HSE06": 0.0, "r2SCAN": 0.0}, "notes_on_the_results": {"doubts": ["HSE06's estimate is rough, since on its coarser k-mesh the same estimate of r²SCAN's own stress is 25% off.", "The peak is far out, so a distortion that the path forbids may well set in much earlier."]}, "run_times": ["r²SCAN relaxation of the crystal, in VASP, 2 runs (2 atoms): 41 to 186 s each on 16 vCPUs (AMD EPYC, Intel Xeon).", "r²SCAN relaxations of the crystal with its guest, in VASP (16 atoms): 1,281 s on 32 vCPUs (AMD EPYC).", "r²SCAN relaxation of the crystal, in VASP, 2 runs (16 atoms): 6,626 to 8,282 s each on 32 vCPUs (AMD EPYC).", "r²SCAN relaxations along the path, in VASP, 12 runs (16 atoms): 1,357 to 5,633 s each on 32 vCPUs (AMD EPYC, Intel Xeon).", "r²SCAN relaxations along the path, in VASP, 7 runs (2 atoms): 278 to 1,731 s each on 16 vCPUs (AMD EPYC, Intel Xeon).", "r²SCAN phonons and stiffness of the unstrained crystal, in VASP (32 atoms): 2,566 s on 32 vCPUs (AMD EPYC).", "r²SCAN phonons and stiffness of the strained crystal, in VASP (32 atoms): 9,819 s on 32 vCPUs (Intel Xeon).", "r²SCAN single point at the peak, and a trial of moments, in VASP (16 atoms): 1,181 s on 32 vCPUs (AMD EPYC).", "HSE06 single point at the peak, in VASP (16 atoms): 2,235 s on 32 vCPUs (AMD EPYC).", "r²SCAN single point at the peak, in VASP (16 atoms): 56 s on 32 vCPUs (Intel Xeon).", "PBEsol relaxation of the crystal, in VASP (16 atoms): 348 s on 32 vCPUs (AMD EPYC).", "PBEsol relaxations along the path, in VASP, 6 runs (16 atoms): 1,296 to 4,373 s each on 32 vCPUs (AMD EPYC, Intel Xeon).", "PBEsol relaxation of the crystal, in VASP (2 atoms): 33 s on 16 vCPUs (AMD EPYC).", "PBEsol relaxations along the path, in VASP (2 atoms): 707 s on 16 vCPUs (AMD EPYC).", "RPBE relaxation of the crystal, in VASP (16 atoms): 204 s on 32 vCPUs (Intel Xeon).", "RPBE relaxations along the path, in VASP, 8 runs (16 atoms): 1,167 to 4,243 s each on 32 vCPUs (AMD EPYC, Intel Xeon).", "RPBE relaxation of the crystal, in VASP (2 atoms): 25 s on 16 vCPUs (Intel Xeon).", "RPBE relaxations along the path, in VASP (2 atoms): 771 s on 16 vCPUs (AMD EPYC)."]}